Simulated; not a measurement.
{"material": "Fm-3m TaC(100) on Pnma CaSc₂O₄(001)", "family": "metals on semiconductors and insulators", "design": {"substrate": "CaSc2O4", "film": "TaC", "fit": 1}, "method": "One abrupt interface between two stoichiometric slabs in vacuum, at 0 K, with the film strained to the substrate. Indices are on the axes of each space group's standard setting. Each crystal was relaxed beforehand in r²SCAN+rVV10 in VASP. The learned potential PET-MAD ranked its faces and endings, and with D3 chose the arrangement, and but for magnetic metals and some other magnets set the film's thinning and inner displacements and each slab's far face, which DFT holds as they are. r²SCAN+rVV10 in our DFT code (PAW, 480 eV, dipole correction) relaxed up to 6 Å on each side of the interface, and the same atoms of each slab alone, for up to three pairs of endings. The values are those of the pair with the highest work of separation less the cost of its two cuts, which is the potential's less what the bare slabs gain in DFT. Band edges are those of the unstrained bulk crystals in HSE06, plus any spin–orbit shift from r²SCAN in VASP, lined up by the atoms' potentials in each slab's middle, and followed to the interface along any field there.", "check_against_measurements": {"summary": "The barriers were compared with published measurements on 249 pairs, whatever face was measured and with a pair's two barriers related by its measured gap, and were 0.45 eV off for electrons and 0.53 for holes (root mean square), with the largest misses on wide gaps. Their differences between two substrates under one metal beat predicting none, though for electrons only narrowly without the gaps of over 5 eV, but those between two metals on one substrate didn't: they were 0.44 eV off against 0.38, though 70% of those measured at 0.2 eV or more had the right sign. The works were compared with those of 62 pairs, mostly from liquid drops on ceramics or glass and then raised by 28% (the median by which the solid metals' calculated surface energies exceed their liquids' measured surface tensions), and were 0.76 J/m² too high on average, most of all on nitrides, SiC and diamond, and their differences were worse than predicting none (1.04 against 0.54 J/m²). The dipole is unchecked. Where two metals' barriers were calculated to differ by 0.65 eV or more, the measured difference was typically a third of that, so a ranking of metals is the calculation's, and may not hold in real contacts. The 25 electron barriers that were calculated at 0.6 eV or less, with 1.5 eV or more for holes, were 0.5 eV too low on average. About a fifth of the library was added after this comparison: most of its magnets, ordered alloys and semimetals, every crystal of over 24 atoms, and those with Pr, Nd or a noble gas. Eleven electron barriers with those metals, seven of them Cr's, were then 0.77 eV off, or 0.43 without Cr on BN, which was 2.2 eV too low. Three more were stopped unfinished.", "properties": {"electron barrier": {"bar": "missed, with an error in a change of substrate of 0.63 eV, against a bar of 0.40 and 1.31 for predicting no change", "least_change_taken_as_resolved": "0.65 eV"}, "hole barrier": {"bar": "missed, with an error in a change of substrate of 0.80 eV, against a bar of 0.40 and 1.71 for predicting no change", "least_change_taken_as_resolved": "0.8 eV"}}, "failed": {"a barrier's change between two metals on one substrate": "an error of 0.44 eV, against a bar of 0.40 and 0.38 for predicting no change", "work of separation": "an error in a change of 1.04 J/m², against a bar of 0.45 and 0.54 for predicting no change"}}, "warnings": ["Only those faces of CaSc₂O₄ that have small cells were tried, so it may have one of lower energy.", "Nothing tests how far the two crystals would react in time, or whether this interface could be grown. Other faces, endings or oxygen contents can give very different values."], "caution": "Some of these results are doubtful; see the notes after them.", "substrate": {"formula": "CaSc2O4", "space_group": "Pnma", "lattice_lengths_A": [9.422, 3.139, 11.103], "face": "(001)", "cells_in_the_ending": 1, "outer_planes_before_relaxing": "O, CaO at 0.6 Å, Sc₂ at 1.2 Å, O at 1.6 Å", "on_the_relaxed_bare_face": "each element's outermost atom lies at a depth of 0.0 Å for O, 0.8 Å for Ca and 0.9 Å for Sc", "hse06_gap_eV": 5.2, "r2scan_rvv10_gap_without_spin_orbit_coupling_eV": 3.99, "spin_orbit_coupling_included": false, "bare_ionisation_energy_eV": 6.77, "bare_electron_affinity_eV": 1.58}, "film": {"formula": "TaC", "space_group": "Fm-3m", "lattice_lengths_A": [4.455, 4.455, 4.455], "face": "(100)", "cells_in_the_ending": 1, "outer_planes_before_relaxing": "TaC, TaC at 2.2 Å", "on_the_relaxed_bare_face": "each element's outermost atom lies at a depth of 0.0 Å for C and 0.2 Å for Ta", "note": "The lattice lengths are the unstrained crystal's, and the bare levels the strained film's.", "bare_work_function_eV": 3.68}, "fit": "3 cells of TaC(100) on 1 of CaSc₂O₄(001), with [011] along [010], in 29.6 Å² and 92 atoms; the film is strained by −0.3% and −0.4% in the plane and +0.3% along its normal", "values": {"electron_barrier_eV": 1.34, "hole_barrier_eV": 3.86, "work_of_separation_J_per_m2": 1.61, "shortest_distance_across_A": 2.1, "interface_dipole_eV": 0.77}, "standard_errors": {}, "definitions": {"electron_barrier_eV": "The substrate's conduction edge less the Fermi level.", "hole_barrier_eV": "The Fermi level less the substrate's valence edge.", "work_of_separation_J_per_m2": "The energy to part the interface into two relaxed slabs, with the film still strained.", "shortest_distance_across_A": "The shortest distance between an atom of the substrate and one of the film.", "interface_dipole_eV": "How far joining raises the film's levels against the substrate's, from where a common vacuum level puts them."}, "search": ["the learned potential PET-MAD, with D3's dispersion, relaxed 32 placings, and has a work of separation of 1.73 J/m² for this one", "CaSc₂O₄ ends, before relaxing and in one cell of its face, in O, CaO at 0.6 Å, Sc₂ at 1.2 Å, O at 1.6 Å", "TaC ends, before relaxing and in one cell of its face, in TaC, TaC at 2.2 Å"], "other_endings": [], "bonding": "shortest distance across 2.10 Å (Ta–O, the film's atom first); contacts within 1.17 times their covalent radii and 0.7 Å of both atoms' shortest: Ta–O 6.8 per nm² at 2.10–2.34 Å, C–Sc 3.4 per nm² at 2.56 Å, C–Ca 3.4 per nm² at 2.63 Å, Ta–Ca 3.4 per nm² at 3.26 Å", "structure": {"cell_A": [[3.139, 0.0, 0.0], [0.0, 9.422, 0.0], [0.0, 0.0, 48.0]], "symbols": "O O Ca Sc Sc O O O O Sc Sc Ca O O O O Ca Sc Sc O O O O Sc Sc Ca O O O O Ca Sc Sc O O O O Sc Sc Ca O O O O Ca Sc Sc O O O O Sc Sc Ca O O Ta C Ta C Ta C Ta C Ta C Ta C Ta C Ta C Ta C Ta C Ta C Ta C Ta C Ta C Ta C Ta C Ta C Ta C", "substrate_atoms": 56, "positions_from_the_learned_potential_A": [[2.36, 0.22, 6.94], [0.79, 6.76, 7.52], [2.36, 2.31, 7.7], [2.36, 5.64, 8.0], [0.79, 8.82, 7.85], [0.79, 4.05, 8.05], [0.79, 1.34, 9.04], [2.36, 8.34, 9.47], [2.36, 5.46, 9.99], [2.36, 0.75, 10.39], [0.79, 4.04, 10.4], [0.78, 7.19, 10.78], [2.36, 2.82, 11.08], [0.79, 0.24, 11.6], [0.78, 4.91, 12.29], [2.35, 7.46, 12.77], [0.78, 2.41, 12.99], [0.78, 8.75, 13.44], [2.35, 5.46, 13.5], [2.35, 0.75, 13.85], [2.35, 3.54, 14.43], [0.78, 5.88, 14.95], [0.78, 8.67, 15.53], [0.78, 3.96, 15.88], [2.35, 0.67, 15.93], [2.35, 7.01, 16.39], [0.78, 1.96, 16.61], [2.35, 4.51, 17.09], [2.35, 9.23, 17.84], [0.78, 6.67, 18.33], [2.35, 2.3, 18.54], [2.35, 5.38, 19.0], [0.78, 8.67, 19.05], [0.78, 3.96, 19.4], [0.78, 1.17, 19.98], [2.35, 8.25, 20.5], [2.35, 5.47, 21.09], [2.35, 0.75, 21.43], [0.78, 4.04, 21.49], [0.78, 7.12, 21.94], [2.35, 2.75, 22.16], [0.78, 0.2, 22.64], [0.83, 4.92, 23.34], [2.32, 7.51, 23.9], [0.8, 2.42, 24.07], [0.71, 8.79, 24.55], [2.41, 5.46, 24.5], [2.25, 0.74, 25.05], [2.45, 3.56, 25.47], [0.87, 5.92, 25.88], [0.62, 8.7, 26.82], [1.04, 3.98, 26.94], [2.11, 0.72, 27.15], [2.3, 6.98, 27.23], [0.5, 2.03, 27.61], [2.69, 4.89, 27.9], [1.71, 0.43, 40.83], [0.14, 8.28, 41.06], [0.14, 2.0, 38.7], [1.71, 0.43, 38.77], [1.71, 0.43, 36.52], [0.14, 2.0, 36.52], [0.14, 1.99, 34.26], [1.71, 0.43, 34.3], [1.72, 0.48, 32.06], [0.14, 2.01, 32.04], [0.22, 1.98, 29.88], [1.76, 0.4, 29.68], [1.71, 6.71, 40.83], [0.14, 5.14, 41.06], [0.14, 8.28, 38.7], [1.71, 6.71, 38.77], [1.71, 6.71, 36.52], [0.14, 8.28, 36.52], [0.14, 8.28, 34.26], [1.7, 6.71, 34.32], [1.69, 6.66, 32.1], [0.14, 8.29, 32.07], [0.17, 8.3, 30.04], [1.67, 6.75, 29.76], [1.71, 3.57, 40.83], [0.14, 2.0, 41.06], [0.14, 5.14, 38.7], [1.71, 3.57, 38.77], [1.71, 3.57, 36.52], [0.14, 5.14, 36.52], [0.13, 5.14, 34.28], [1.7, 3.57, 34.34], [1.7, 3.56, 32.13], [0.13, 5.13, 32.07], [0.02, 5.13, 29.91], [1.68, 3.55, 29.88]], "relaxed_positions_A": [[2.36, 0.22, 6.94], [0.79, 6.76, 7.52], [2.36, 2.31, 7.7], [2.36, 5.64, 8.0], [0.79, 8.82, 7.85], [0.79, 4.05, 8.05], [0.79, 1.34, 9.04], [2.36, 8.34, 9.47], [2.36, 5.46, 9.99], [2.36, 0.75, 10.39], [0.79, 4.04, 10.4], [0.78, 7.19, 10.78], [2.36, 2.82, 11.08], [0.79, 0.24, 11.6], [0.78, 4.91, 12.29], [2.35, 7.46, 12.77], [0.78, 2.41, 12.99], [0.78, 8.75, 13.44], [2.35, 5.46, 13.5], [2.35, 0.75, 13.85], [2.35, 3.54, 14.43], [0.78, 5.88, 14.95], [0.78, 8.67, 15.53], [0.78, 3.96, 15.88], [2.35, 0.67, 15.93], [2.35, 7.01, 16.39], [0.78, 1.96, 16.61], [2.35, 4.51, 17.09], [2.35, 9.23, 17.84], [0.78, 6.67, 18.33], [2.35, 2.3, 18.54], [2.35, 5.38, 19.0], [0.78, 8.67, 19.05], [0.78, 3.96, 19.4], [0.78, 1.17, 19.98], [2.35, 8.25, 20.5], [2.35, 5.47, 21.09], [2.35, 0.75, 21.43], [0.78, 4.04, 21.49], [0.78, 7.12, 21.94], [2.35, 2.75, 22.16], [0.78, 0.2, 22.64], [0.84, 4.93, 23.32], [2.33, 7.51, 23.88], [0.8, 2.41, 24.1], [0.7, 8.77, 24.57], [2.42, 5.46, 24.51], [2.25, 0.73, 25.04], [2.44, 3.56, 25.44], [0.88, 5.92, 25.86], [0.61, 8.7, 26.8], [1.1, 3.97, 26.97], [2.1, 0.72, 27.16], [2.3, 6.97, 27.23], [0.49, 2.03, 27.58], [2.75, 4.9, 27.88], [1.7, 0.43, 40.84], [0.13, 8.28, 41.07], [0.13, 2.0, 38.71], [1.7, 0.43, 38.78], [1.69, 0.43, 36.53], [0.12, 2.0, 36.53], [0.13, 1.98, 34.26], [1.7, 0.43, 34.32], [1.72, 0.48, 32.11], [0.13, 2.02, 32.06], [0.23, 1.97, 29.9], [1.76, 0.41, 29.68], [1.7, 6.72, 40.84], [0.13, 5.14, 41.07], [0.13, 8.28, 38.71], [1.7, 6.71, 38.78], [1.69, 6.71, 36.53], [0.12, 8.28, 36.53], [0.13, 8.28, 34.26], [1.69, 6.72, 34.34], [1.68, 6.66, 32.13], [0.13, 8.28, 32.07], [0.17, 8.3, 30.04], [1.67, 6.74, 29.77], [1.7, 3.58, 40.84], [0.13, 2.0, 41.07], [0.13, 5.14, 38.71], [1.7, 3.57, 38.78], [1.69, 3.57, 36.53], [0.12, 5.14, 36.53], [0.11, 5.16, 34.28], [1.69, 3.57, 34.34], [1.68, 3.57, 32.11], [0.12, 5.13, 32.09], [0.01, 5.15, 29.92], [1.67, 3.55, 29.88]], "largest_force_eV_per_A": 0.035}, "notes_on_the_results": {"known_limit": "Against measurements of liquid metals on crystals with a gap, this method's works of separation did worse than predicting no change. They are those of ideal, clean faces, and can be many times the measured ones, above all on diamond, SiC and nitrides. "}, "run_times": ["structure search with the learned potential PET-MAD and D3 (92 atoms): 145 s on 16 vCPUs (AMD EPYC).", "r²SCAN+rVV10 potentials and edges of a bulk crystal in our DFT code (28 atoms): 17 s on 16 vCPUs (Intel Xeon).", "HSE06 band edges of a bulk crystal in our DFT code (28 atoms): 17 s on 60 vCPUs (AMD EPYC).", "r²SCAN+rVV10 relaxation of a slab in our DFT code, 3 runs (36 to 92 atoms): 51 to 376 s each on 16 vCPUs (AMD EPYC, Intel Xeon).", "r²SCAN+rVV10 single point of a slab in our DFT code, 3 runs (36 to 92 atoms): 40 to 408 s each on 16 vCPUs (AMD EPYC, Intel Xeon)."]}